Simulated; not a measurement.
{"series": "Thermal ALD from Ni(CH2CHCH2)2 and Al(CH3)2Cl and then H2", "what_changes": "the film or its face", "about": "These values are gathered from the members' own records, and the series may have further members that aren't given here. A pair of members is compared in the methods that have both. The methods disagree on it if two put it in opposite orders, each by more than any stated margin, and it's otherwise too close to tell if one is within that margin. Signs are counted likewise. A percentage is null where the mean size is within the margin. Agreement between methods doesn't show that they're right.", "quantities": [{"quantity": "the lowest temperature at which the precursor by itself goes on depositing its metal, or a carbide, nitride, oxide or phosphide of it, in K", "methods_and_checks": ["Our own mean-field simulations of thermal ALD on one face of the film, every 25 °C from 50 to 650 °C, with rate constants from plane-wave DFT: rev-vdW-DF2's structures and vibrations, and each functional's single points. Doses are 10 Pa of the precursor for 2 s and 100 Pa of each co-reactant for 10 s. optB88-vdW is close kin to rev-vdW-DF2, and RPBE has no dispersion, which can give a molecule a false barrier to landing. The model has only the film's own surface and buries free carbon only where a quantity says so, so it can miss the decomposition that ends a real window. It assumes that by-products never return, so that an uphill cycle can run, that a dose of Si or B limits itself, and that just one layer of a compound film can react in a cycle, and mixes freely. It also assumes that H and a co-reactant's own species don't crowd the precursor's, though in DFT's layers they do. Many windows rest on that, so a note gives rev-vdW-DF2's value with shared crowding where it differs. Each cycle has its own list of steps, whose choice can change a carbon-bearing precursor's growth hundreds of times, and decide whether there is any. A full layer can jam, since a step's products need their whole size in it, which can give a false lack of growth. Growth can be very sensitive to those sizes: making one residue 7% smaller cut one cycle's a hundredfold, and giving fragments that differ only in H their own sizes, in place of one, moved some onsets by over 200 K, in several functionals alike. Growth counts as the film's where it's near its composition, the precursor doesn't go on depositing with its residues, and no one foreign solid stays favoured, with over one atom a nm² of its foreign elements on the face, through all the doses (in unlimited growth, the precursor's) of the last cycle, or of most of the last ones where they swing. One usually is after some dose, so a real film may be impure. Growth doesn't count as self-limited where a longer dose of the precursor, or of a co-reactant with Al or Zn, was found to raise the deposit steeply, to several layers. All four functionals put every checked deposition from a halide, a carbonyl or RuO4 too far uphill, by about half of its enthalpy's mean size, so a lack of growth, or etching, may be false even where they agree. This model missed our pass mark against published processes (70% of each outcome right, and temperatures within 50 K, better than guessing their median and 75% in order). So did an earlier version, whose cases guided its changes. It ran at its own doses, on flat faces, and is fitted to no case, but wasn't built blind to any. Growth counted, self-limited or not, at any temperature that the paper tried, unless one foreign solid stayed favoured. The figures are rev-vdW-DF2's. Its new cases are too few for a pass. Of 6 processes that grew the metal, it grew it in 3, but all of those are just old cases with one more dose. In 6 that grew an oxide or a nitride, it grew no metal, but nothing else either. For 7 precursors, its temperatures of decomposition were a mean 219 K from the published ones (42% of the absolute temperature; +162 K with its sign), or 120 K (23%; +40 K) if their carbon can become graphite, against 85 K for guessing their median. Many of the published ones are only upper bounds, and one is disputed. On the old cases, which are no test of the changes, it grew the metal in 19 of the 24 that did (RPBE in 4, and rev-vdW-DF2 in 2 if every adsorbate crowds every other), and wrongly in 3 of the 11 that didn't. It was off by 78 K (16%; +58 K) in 18 lowest reported temperatures of growth, against 47 K for guessing, and by 267 K (50%; +255 K) in 8 of decomposition, or 126 K (24%; +37 K) with graphite, against 86 K. Temperatures outside 50 to 650 °C count as those ends, and without graphite 9 of the 15 precursors didn't decompose below 650 °C. Most of the processes that grew the metal burn the ligands of Ru, Rh or Ir, and none confirms the model's growth from a chloride, or of a silicide or an aluminide. The model also missed our pass mark on published processes for Co, Cu, Ni, Pt, W and four nitrides, with no silicide or aluminide among them. They were listed beforehand, but the model was then changed after runs on closely related cycles, and a few weren't calculated. In rev-vdW-DF2 it grew the metal in 13 of 15 that did (7 if every adsorbate crowds every other, and 4 in RPBE), though two of those were only a Cu precursor's own decomposition. The count stayed at 13 until more of nitrogen's steps were added, which made it 14, but that came after these results had been seen, so the gain is no test. It grew the metal in just 2 of 12 more that had been set aside as poorer tests. It grew a conducting nitride in 2 of 10 that did, and only from 450 °C. Of 28 that gave an oxide, another nitride or nothing, it wrongly grew the conductor in 11 (4 with that crowding), and nothing in 14. With O₂ or O₃ as the only co-reactant, all 12 processes of Co, Cu, Ni and W really gave oxides, but it gave the metal in 7. It was off by a mean 122 K (23% of the absolute temperature; +89 K with its sign) in 11 lowest reported temperatures of growth, most of all on the nitrides, against 79 K for guessing their median. In 11 temperatures of decomposition, many only bounds and none on Cu or Ni, it was off by 264 K (51%; +264 K), or 135 K (26%; +84 K) with graphite, against 66 K. Those figures count as 650 °C the 2 that didn't grow below that, and the 7 that didn't decompose (1 with graphite)."], "members": [{"member": "NiAl(100)", "note": "With shared crowding, 823 K. Any metal from the precursor by itself grows at this compound face's rates, though it would soon cover the face, so such growth may be false. The precursor's carbon has no sink in the model's main runs, so any that stays shuts the face, and limits the growth by assumption. A lack of deposition by the precursor alone, or a window's upper end, is therefore no sign that it's stable. In the other limit, if its carbon can also become graphite with no barrier, which may be too easy, the precursor alone first goes on depositing at 575 °C in rev-vdW-DF2. Only bare C atoms and chains become graphite, so any other fragments can jam the face, and delay that by over 100 K.", "rev-vdW-DF2": 848.0, "r²SCAN+rVV10": 923.0, "optB88-vdW": 848.0, "RPBE": 873.0}, {"member": "NiAl(110)", "note": "No temperature can be given in r²SCAN+rVV10 and RPBE. With shared crowding, 498 K. Any metal from the precursor by itself grows at this compound face's rates, though it would soon cover the face, so such growth may be false. The precursor's carbon has no sink in the model's main runs, so any that stays shuts the face, and limits the growth by assumption. A lack of deposition by the precursor alone, or a window's upper end, is therefore no sign that it's stable. In the other limit, if its carbon can also become graphite with no barrier, which may be too easy, the precursor alone first goes on depositing at 150 °C in rev-vdW-DF2. Only bare C atoms and chains become graphite, so any other fragments can jam the face, and delay that by over 100 K.", "rev-vdW-DF2": 548.0, "optB88-vdW": 548.0}, {"member": "Ni₂Al₃(10-11)", "note": "With shared crowding, 648 K. Any metal from the precursor by itself grows at this compound face's rates, though it would soon cover the face, so such growth may be false. As the precursor lands, a ligand already lets go of much of its hold on the metal, so its binding includes that, and its first barriers aren't those of the whole molecule. Whether a search finds such a form is partly chance, and can make similar precursors' binding differ by over 2 eV. The precursor's carbon has no sink in the model's main runs, so any that stays shuts the face, and limits the growth by assumption. A lack of deposition by the precursor alone, or a window's upper end, is therefore no sign that it's stable. In the other limit, if its carbon can also become graphite with no barrier, which may be too easy, the precursor alone first goes on depositing at 375 °C in rev-vdW-DF2. Only bare C atoms and chains become graphite, so any other fragments can jam the face, and delay that by over 100 K.", "rev-vdW-DF2": 773.0, "r²SCAN+rVV10": 823.0, "optB88-vdW": 798.0, "RPBE": 748.0}], "agreement": {"margin": 25.0, "all methods but RPBE": {"on_each_member's_sign": {"agree": 3, "disagree": 0}, "on_each_pair's_order": {"agree": 3, "disagree": 0}}, "all methods": {"on_each_member's_sign": {"agree": 3, "disagree": 0}, "on_each_pair's_order": {"agree": 3, "disagree": 0}}, "optB88-vdW against rev-vdW-DF2": {"on_each_member's_sign": {"agree": 3, "disagree": 0}, "on_each_pair's_order": {"agree": 3, "disagree": 0}, "mean_difference": 8.33, "mean_absolute_difference_as_percent_of_the_mean_size": 1.2, "mean_absolute_difference_in_changes_between_members_as_percent_of_their_mean_size": 8.3}, "r²SCAN+rVV10 against rev-vdW-DF2": {"on_each_member's_sign": {"agree": 2, "disagree": 0}, "on_each_pair's_order": {"agree": 1, "disagree": 0}, "mean_difference": 62.5, "mean_absolute_difference_as_percent_of_the_mean_size": 7.7, "mean_absolute_difference_in_changes_between_members_as_percent_of_their_mean_size": 33.3}, "RPBE against rev-vdW-DF2": {"on_each_member's_sign": {"agree": 2, "disagree": 0}, "on_each_pair's_order": {"agree": 1, "disagree": 0}, "mean_difference": 0.0, "mean_absolute_difference_as_percent_of_the_mean_size": 3.1, "mean_absolute_difference_in_changes_between_members_as_percent_of_their_mean_size": 66.7}}}, {"quantity": "the lowest temperature at which one dose of the precursor by itself leaves a C atom a nm² in broken ligands, in K", "methods_and_checks": ["Our own mean-field simulations of thermal ALD on one face of the film, every 25 °C from 50 to 650 °C, with rate constants from plane-wave DFT: rev-vdW-DF2's structures and vibrations, and each functional's single points. Doses are 10 Pa of the precursor for 2 s and 100 Pa of each co-reactant for 10 s. optB88-vdW is close kin to rev-vdW-DF2, and RPBE has no dispersion, which can give a molecule a false barrier to landing. The model has only the film's own surface and buries free carbon only where a quantity says so, so it can miss the decomposition that ends a real window. It assumes that by-products never return, so that an uphill cycle can run, that a dose of Si or B limits itself, and that just one layer of a compound film can react in a cycle, and mixes freely. It also assumes that H and a co-reactant's own species don't crowd the precursor's, though in DFT's layers they do. Many windows rest on that, so a note gives rev-vdW-DF2's value with shared crowding where it differs. Each cycle has its own list of steps, whose choice can change a carbon-bearing precursor's growth hundreds of times, and decide whether there is any. A full layer can jam, since a step's products need their whole size in it, which can give a false lack of growth. Growth can be very sensitive to those sizes: making one residue 7% smaller cut one cycle's a hundredfold, and giving fragments that differ only in H their own sizes, in place of one, moved some onsets by over 200 K, in several functionals alike. Growth counts as the film's where it's near its composition, the precursor doesn't go on depositing with its residues, and no one foreign solid stays favoured, with over one atom a nm² of its foreign elements on the face, through all the doses (in unlimited growth, the precursor's) of the last cycle, or of most of the last ones where they swing. One usually is after some dose, so a real film may be impure. Growth doesn't count as self-limited where a longer dose of the precursor, or of a co-reactant with Al or Zn, was found to raise the deposit steeply, to several layers. All four functionals put every checked deposition from a halide, a carbonyl or RuO4 too far uphill, by about half of its enthalpy's mean size, so a lack of growth, or etching, may be false even where they agree. This model missed our pass mark against published processes (70% of each outcome right, and temperatures within 50 K, better than guessing their median and 75% in order). So did an earlier version, whose cases guided its changes. It ran at its own doses, on flat faces, and is fitted to no case, but wasn't built blind to any. Growth counted, self-limited or not, at any temperature that the paper tried, unless one foreign solid stayed favoured. The figures are rev-vdW-DF2's. Its new cases are too few for a pass. Of 6 processes that grew the metal, it grew it in 3, but all of those are just old cases with one more dose. In 6 that grew an oxide or a nitride, it grew no metal, but nothing else either. For 7 precursors, its temperatures of decomposition were a mean 219 K from the published ones (42% of the absolute temperature; +162 K with its sign), or 120 K (23%; +40 K) if their carbon can become graphite, against 85 K for guessing their median. Many of the published ones are only upper bounds, and one is disputed. On the old cases, which are no test of the changes, it grew the metal in 19 of the 24 that did (RPBE in 4, and rev-vdW-DF2 in 2 if every adsorbate crowds every other), and wrongly in 3 of the 11 that didn't. It was off by 78 K (16%; +58 K) in 18 lowest reported temperatures of growth, against 47 K for guessing, and by 267 K (50%; +255 K) in 8 of decomposition, or 126 K (24%; +37 K) with graphite, against 86 K. Temperatures outside 50 to 650 °C count as those ends, and without graphite 9 of the 15 precursors didn't decompose below 650 °C. Most of the processes that grew the metal burn the ligands of Ru, Rh or Ir, and none confirms the model's growth from a chloride, or of a silicide or an aluminide. The model also missed our pass mark on published processes for Co, Cu, Ni, Pt, W and four nitrides, with no silicide or aluminide among them. They were listed beforehand, but the model was then changed after runs on closely related cycles, and a few weren't calculated. In rev-vdW-DF2 it grew the metal in 13 of 15 that did (7 if every adsorbate crowds every other, and 4 in RPBE), though two of those were only a Cu precursor's own decomposition. The count stayed at 13 until more of nitrogen's steps were added, which made it 14, but that came after these results had been seen, so the gain is no test. It grew the metal in just 2 of 12 more that had been set aside as poorer tests. It grew a conducting nitride in 2 of 10 that did, and only from 450 °C. Of 28 that gave an oxide, another nitride or nothing, it wrongly grew the conductor in 11 (4 with that crowding), and nothing in 14. With O₂ or O₃ as the only co-reactant, all 12 processes of Co, Cu, Ni and W really gave oxides, but it gave the metal in 7. It was off by a mean 122 K (23% of the absolute temperature; +89 K with its sign) in 11 lowest reported temperatures of growth, most of all on the nitrides, against 79 K for guessing their median. In 11 temperatures of decomposition, many only bounds and none on Cu or Ni, it was off by 264 K (51%; +264 K), or 135 K (26%; +84 K) with graphite, against 66 K. Those figures count as 650 °C the 2 that didn't grow below that, and the 7 that didn't decompose (1 with graphite)."], "members": [{"member": "NiAl(100)", "note": "Perhaps lower in rev-vdW-DF2, r²SCAN+rVV10, optB88-vdW and RPBE. With shared crowding, 373 K. Any metal from the precursor by itself grows at this compound face's rates, though it would soon cover the face, so such growth may be false. The precursor's carbon has no sink in the model's main runs, so any that stays shuts the face, and limits the growth by assumption. A lack of deposition by the precursor alone, or a window's upper end, is therefore no sign that it's stable. In the other limit, if its carbon can also become graphite with no barrier, which may be too easy, the precursor alone first goes on depositing at 575 °C in rev-vdW-DF2. Only bare C atoms and chains become graphite, so any other fragments can jam the face, and delay that by over 100 K.", "rev-vdW-DF2": 323.0, "r²SCAN+rVV10": 323.0, "optB88-vdW": 323.0, "RPBE": 323.0}, {"member": "NiAl(110)", "note": "None up to 923 K in RPBE. Perhaps lower in rev-vdW-DF2, r²SCAN+rVV10 and optB88-vdW. Any metal from the precursor by itself grows at this compound face's rates, though it would soon cover the face, so such growth may be false. The precursor's carbon has no sink in the model's main runs, so any that stays shuts the face, and limits the growth by assumption. A lack of deposition by the precursor alone, or a window's upper end, is therefore no sign that it's stable. In the other limit, if its carbon can also become graphite with no barrier, which may be too easy, the precursor alone first goes on depositing at 150 °C in rev-vdW-DF2. Only bare C atoms and chains become graphite, so any other fragments can jam the face, and delay that by over 100 K.", "rev-vdW-DF2": 323.0, "r²SCAN+rVV10": 323.0, "optB88-vdW": 323.0}, {"member": "Ni₂Al₃(10-11)", "note": "Perhaps lower in rev-vdW-DF2, r²SCAN+rVV10 and optB88-vdW. Any metal from the precursor by itself grows at this compound face's rates, though it would soon cover the face, so such growth may be false. As the precursor lands, a ligand already lets go of much of its hold on the metal, so its binding includes that, and its first barriers aren't those of the whole molecule. Whether a search finds such a form is partly chance, and can make similar precursors' binding differ by over 2 eV. The precursor's carbon has no sink in the model's main runs, so any that stays shuts the face, and limits the growth by assumption. A lack of deposition by the precursor alone, or a window's upper end, is therefore no sign that it's stable. In the other limit, if its carbon can also become graphite with no barrier, which may be too easy, the precursor alone first goes on depositing at 375 °C in rev-vdW-DF2. Only bare C atoms and chains become graphite, so any other fragments can jam the face, and delay that by over 100 K.", "rev-vdW-DF2": 323.0, "r²SCAN+rVV10": 323.0, "optB88-vdW": 323.0, "RPBE": 373.0}], "agreement": {"margin": 25.0, "all methods but RPBE": {"on_each_member's_sign": {"agree": 3, "disagree": 0}, "on_each_pair's_order": {"agree": 0, "disagree": 0, "too_close_to_tell": 3}}, "all methods": {"on_each_member's_sign": {"agree": 3, "disagree": 0}, "on_each_pair's_order": {"agree": 0, "disagree": 0, "too_close_to_tell": 3}}, "r²SCAN+rVV10 against rev-vdW-DF2": {"on_each_member's_sign": {"agree": 3, "disagree": 0}, "on_each_pair's_order": {"agree": 0, "disagree": 0, "too_close_to_tell": 3}, "mean_difference": 0.0, "mean_absolute_difference_as_percent_of_the_mean_size": 0.0, "mean_absolute_difference_in_changes_between_members_as_percent_of_their_mean_size": null}, "optB88-vdW against rev-vdW-DF2": {"on_each_member's_sign": {"agree": 3, "disagree": 0}, "on_each_pair's_order": {"agree": 0, "disagree": 0, "too_close_to_tell": 3}, "mean_difference": 0.0, "mean_absolute_difference_as_percent_of_the_mean_size": 0.0, "mean_absolute_difference_in_changes_between_members_as_percent_of_their_mean_size": null}, "RPBE against rev-vdW-DF2": {"on_each_member's_sign": {"agree": 2, "disagree": 0}, "on_each_pair's_order": {"agree": 0, "disagree": 0, "too_close_to_tell": 1}, "mean_difference": 25.0, "mean_absolute_difference_as_percent_of_the_mean_size": 7.7, "mean_absolute_difference_in_changes_between_members_as_percent_of_their_mean_size": null}}}, {"quantity": "the lowest temperature at which the precursor by itself goes on depositing if its carbon can also become graphite with no barrier, in K", "methods_and_checks": ["Our own mean-field simulations of thermal ALD on one face of the film, every 25 °C from 50 to 650 °C, with rate constants from plane-wave DFT: rev-vdW-DF2's structures and vibrations, and each functional's single points. Doses are 10 Pa of the precursor for 2 s and 100 Pa of each co-reactant for 10 s. optB88-vdW is close kin to rev-vdW-DF2, and RPBE has no dispersion, which can give a molecule a false barrier to landing. The model has only the film's own surface and buries free carbon only where a quantity says so, so it can miss the decomposition that ends a real window. It assumes that by-products never return, so that an uphill cycle can run, that a dose of Si or B limits itself, and that just one layer of a compound film can react in a cycle, and mixes freely. It also assumes that H and a co-reactant's own species don't crowd the precursor's, though in DFT's layers they do. Many windows rest on that, so a note gives rev-vdW-DF2's value with shared crowding where it differs. Each cycle has its own list of steps, whose choice can change a carbon-bearing precursor's growth hundreds of times, and decide whether there is any. A full layer can jam, since a step's products need their whole size in it, which can give a false lack of growth. Growth can be very sensitive to those sizes: making one residue 7% smaller cut one cycle's a hundredfold, and giving fragments that differ only in H their own sizes, in place of one, moved some onsets by over 200 K, in several functionals alike. Growth counts as the film's where it's near its composition, the precursor doesn't go on depositing with its residues, and no one foreign solid stays favoured, with over one atom a nm² of its foreign elements on the face, through all the doses (in unlimited growth, the precursor's) of the last cycle, or of most of the last ones where they swing. One usually is after some dose, so a real film may be impure. Growth doesn't count as self-limited where a longer dose of the precursor, or of a co-reactant with Al or Zn, was found to raise the deposit steeply, to several layers. All four functionals put every checked deposition from a halide, a carbonyl or RuO4 too far uphill, by about half of its enthalpy's mean size, so a lack of growth, or etching, may be false even where they agree. This model missed our pass mark against published processes (70% of each outcome right, and temperatures within 50 K, better than guessing their median and 75% in order). So did an earlier version, whose cases guided its changes. It ran at its own doses, on flat faces, and is fitted to no case, but wasn't built blind to any. Growth counted, self-limited or not, at any temperature that the paper tried, unless one foreign solid stayed favoured. The figures are rev-vdW-DF2's. Its new cases are too few for a pass. Of 6 processes that grew the metal, it grew it in 3, but all of those are just old cases with one more dose. In 6 that grew an oxide or a nitride, it grew no metal, but nothing else either. For 7 precursors, its temperatures of decomposition were a mean 219 K from the published ones (42% of the absolute temperature; +162 K with its sign), or 120 K (23%; +40 K) if their carbon can become graphite, against 85 K for guessing their median. Many of the published ones are only upper bounds, and one is disputed. On the old cases, which are no test of the changes, it grew the metal in 19 of the 24 that did (RPBE in 4, and rev-vdW-DF2 in 2 if every adsorbate crowds every other), and wrongly in 3 of the 11 that didn't. It was off by 78 K (16%; +58 K) in 18 lowest reported temperatures of growth, against 47 K for guessing, and by 267 K (50%; +255 K) in 8 of decomposition, or 126 K (24%; +37 K) with graphite, against 86 K. Temperatures outside 50 to 650 °C count as those ends, and without graphite 9 of the 15 precursors didn't decompose below 650 °C. Most of the processes that grew the metal burn the ligands of Ru, Rh or Ir, and none confirms the model's growth from a chloride, or of a silicide or an aluminide. The model also missed our pass mark on published processes for Co, Cu, Ni, Pt, W and four nitrides, with no silicide or aluminide among them. They were listed beforehand, but the model was then changed after runs on closely related cycles, and a few weren't calculated. In rev-vdW-DF2 it grew the metal in 13 of 15 that did (7 if every adsorbate crowds every other, and 4 in RPBE), though two of those were only a Cu precursor's own decomposition. The count stayed at 13 until more of nitrogen's steps were added, which made it 14, but that came after these results had been seen, so the gain is no test. It grew the metal in just 2 of 12 more that had been set aside as poorer tests. It grew a conducting nitride in 2 of 10 that did, and only from 450 °C. Of 28 that gave an oxide, another nitride or nothing, it wrongly grew the conductor in 11 (4 with that crowding), and nothing in 14. With O₂ or O₃ as the only co-reactant, all 12 processes of Co, Cu, Ni and W really gave oxides, but it gave the metal in 7. It was off by a mean 122 K (23% of the absolute temperature; +89 K with its sign) in 11 lowest reported temperatures of growth, most of all on the nitrides, against 79 K for guessing their median. In 11 temperatures of decomposition, many only bounds and none on Cu or Ni, it was off by 264 K (51%; +264 K), or 135 K (26%; +84 K) with graphite, against 66 K. Those figures count as 650 °C the 2 that didn't grow below that, and the 7 that didn't decompose (1 with graphite)."], "members": [{"member": "NiAl(100)", "note": "With shared crowding, 823 K. Any metal from the precursor by itself grows at this compound face's rates, though it would soon cover the face, so such growth may be false. The precursor's carbon has no sink in the model's main runs, so any that stays shuts the face, and limits the growth by assumption. A lack of deposition by the precursor alone, or a window's upper end, is therefore no sign that it's stable. In the other limit, if its carbon can also become graphite with no barrier, which may be too easy, the precursor alone first goes on depositing at 575 °C in rev-vdW-DF2. Only bare C atoms and chains become graphite, so any other fragments can jam the face, and delay that by over 100 K.", "rev-vdW-DF2": 848.0, "r²SCAN+rVV10": 923.0, "optB88-vdW": 848.0, "RPBE": 873.0}, {"member": "NiAl(110)", "note": "No temperature can be given in RPBE. With shared crowding, 448 K. Any metal from the precursor by itself grows at this compound face's rates, though it would soon cover the face, so such growth may be false. The precursor's carbon has no sink in the model's main runs, so any that stays shuts the face, and limits the growth by assumption. A lack of deposition by the precursor alone, or a window's upper end, is therefore no sign that it's stable. In the other limit, if its carbon can also become graphite with no barrier, which may be too easy, the precursor alone first goes on depositing at 150 °C in rev-vdW-DF2. Only bare C atoms and chains become graphite, so any other fragments can jam the face, and delay that by over 100 K.", "rev-vdW-DF2": 423.0, "r²SCAN+rVV10": 423.0, "optB88-vdW": 448.0}, {"member": "Ni₂Al₃(10-11)", "note": "Any metal from the precursor by itself grows at this compound face's rates, though it would soon cover the face, so such growth may be false. As the precursor lands, a ligand already lets go of much of its hold on the metal, so its binding includes that, and its first barriers aren't those of the whole molecule. Whether a search finds such a form is partly chance, and can make similar precursors' binding differ by over 2 eV. The precursor's carbon has no sink in the model's main runs, so any that stays shuts the face, and limits the growth by assumption. A lack of deposition by the precursor alone, or a window's upper end, is therefore no sign that it's stable. In the other limit, if its carbon can also become graphite with no barrier, which may be too easy, the precursor alone first goes on depositing at 375 °C in rev-vdW-DF2. Only bare C atoms and chains become graphite, so any other fragments can jam the face, and delay that by over 100 K.", "rev-vdW-DF2": 648.0, "r²SCAN+rVV10": 698.0, "optB88-vdW": 673.0, "RPBE": 673.0}], "agreement": {"margin": 25.0, "all methods but RPBE": {"on_each_member's_sign": {"agree": 3, "disagree": 0}, "on_each_pair's_order": {"agree": 3, "disagree": 0}}, "all methods": {"on_each_member's_sign": {"agree": 3, "disagree": 0}, "on_each_pair's_order": {"agree": 3, "disagree": 0}}, "r²SCAN+rVV10 against rev-vdW-DF2": {"on_each_member's_sign": {"agree": 3, "disagree": 0}, "on_each_pair's_order": {"agree": 3, "disagree": 0}, "mean_difference": 41.7, "mean_absolute_difference_as_percent_of_the_mean_size": 6.5, "mean_absolute_difference_in_changes_between_members_as_percent_of_their_mean_size": 17.6}, "optB88-vdW against rev-vdW-DF2": {"on_each_member's_sign": {"agree": 3, "disagree": 0}, "on_each_pair's_order": {"agree": 3, "disagree": 0}, "mean_difference": 16.7, "mean_absolute_difference_as_percent_of_the_mean_size": 2.6, "mean_absolute_difference_in_changes_between_members_as_percent_of_their_mean_size": 5.9}, "RPBE against rev-vdW-DF2": {"on_each_member's_sign": {"agree": 2, "disagree": 0}, "on_each_pair's_order": {"agree": 1, "disagree": 0}, "mean_difference": 25.0, "mean_absolute_difference_as_percent_of_the_mean_size": 3.3, "mean_absolute_difference_in_changes_between_members_as_percent_of_their_mean_size": 0.0}}}, {"quantity": "the width of the film's window of self-limited growth up to 400 °C, in K (25 for each temperature in it)", "methods_and_checks": ["Our own mean-field simulations of thermal ALD on one face of the film, every 25 °C from 50 to 650 °C, with rate constants from plane-wave DFT: rev-vdW-DF2's structures and vibrations, and each functional's single points. Doses are 10 Pa of the precursor for 2 s and 100 Pa of each co-reactant for 10 s. optB88-vdW is close kin to rev-vdW-DF2, and RPBE has no dispersion, which can give a molecule a false barrier to landing. The model has only the film's own surface and buries free carbon only where a quantity says so, so it can miss the decomposition that ends a real window. It assumes that by-products never return, so that an uphill cycle can run, that a dose of Si or B limits itself, and that just one layer of a compound film can react in a cycle, and mixes freely. It also assumes that H and a co-reactant's own species don't crowd the precursor's, though in DFT's layers they do. Many windows rest on that, so a note gives rev-vdW-DF2's value with shared crowding where it differs. Each cycle has its own list of steps, whose choice can change a carbon-bearing precursor's growth hundreds of times, and decide whether there is any. A full layer can jam, since a step's products need their whole size in it, which can give a false lack of growth. Growth can be very sensitive to those sizes: making one residue 7% smaller cut one cycle's a hundredfold, and giving fragments that differ only in H their own sizes, in place of one, moved some onsets by over 200 K, in several functionals alike. Growth counts as the film's where it's near its composition, the precursor doesn't go on depositing with its residues, and no one foreign solid stays favoured, with over one atom a nm² of its foreign elements on the face, through all the doses (in unlimited growth, the precursor's) of the last cycle, or of most of the last ones where they swing. One usually is after some dose, so a real film may be impure. Growth doesn't count as self-limited where a longer dose of the precursor, or of a co-reactant with Al or Zn, was found to raise the deposit steeply, to several layers. All four functionals put every checked deposition from a halide, a carbonyl or RuO4 too far uphill, by about half of its enthalpy's mean size, so a lack of growth, or etching, may be false even where they agree. This model missed our pass mark against published processes (70% of each outcome right, and temperatures within 50 K, better than guessing their median and 75% in order). So did an earlier version, whose cases guided its changes. It ran at its own doses, on flat faces, and is fitted to no case, but wasn't built blind to any. Growth counted, self-limited or not, at any temperature that the paper tried, unless one foreign solid stayed favoured. The figures are rev-vdW-DF2's. Its new cases are too few for a pass. Of 6 processes that grew the metal, it grew it in 3, but all of those are just old cases with one more dose. In 6 that grew an oxide or a nitride, it grew no metal, but nothing else either. For 7 precursors, its temperatures of decomposition were a mean 219 K from the published ones (42% of the absolute temperature; +162 K with its sign), or 120 K (23%; +40 K) if their carbon can become graphite, against 85 K for guessing their median. Many of the published ones are only upper bounds, and one is disputed. On the old cases, which are no test of the changes, it grew the metal in 19 of the 24 that did (RPBE in 4, and rev-vdW-DF2 in 2 if every adsorbate crowds every other), and wrongly in 3 of the 11 that didn't. It was off by 78 K (16%; +58 K) in 18 lowest reported temperatures of growth, against 47 K for guessing, and by 267 K (50%; +255 K) in 8 of decomposition, or 126 K (24%; +37 K) with graphite, against 86 K. Temperatures outside 50 to 650 °C count as those ends, and without graphite 9 of the 15 precursors didn't decompose below 650 °C. Most of the processes that grew the metal burn the ligands of Ru, Rh or Ir, and none confirms the model's growth from a chloride, or of a silicide or an aluminide. The model also missed our pass mark on published processes for Co, Cu, Ni, Pt, W and four nitrides, with no silicide or aluminide among them. They were listed beforehand, but the model was then changed after runs on closely related cycles, and a few weren't calculated. In rev-vdW-DF2 it grew the metal in 13 of 15 that did (7 if every adsorbate crowds every other, and 4 in RPBE), though two of those were only a Cu precursor's own decomposition. The count stayed at 13 until more of nitrogen's steps were added, which made it 14, but that came after these results had been seen, so the gain is no test. It grew the metal in just 2 of 12 more that had been set aside as poorer tests. It grew a conducting nitride in 2 of 10 that did, and only from 450 °C. Of 28 that gave an oxide, another nitride or nothing, it wrongly grew the conductor in 11 (4 with that crowding), and nothing in 14. With O₂ or O₃ as the only co-reactant, all 12 processes of Co, Cu, Ni and W really gave oxides, but it gave the metal in 7. It was off by a mean 122 K (23% of the absolute temperature; +89 K with its sign) in 11 lowest reported temperatures of growth, most of all on the nitrides, against 79 K for guessing their median. In 11 temperatures of decomposition, many only bounds and none on Cu or Ni, it was off by 264 K (51%; +264 K), or 135 K (26%; +84 K) with graphite, against 66 K. Those figures count as 650 °C the 2 that didn't grow below that, and the 7 that didn't decompose (1 with graphite)."], "members": [{"member": "NiAl(100)", "note": "Any metal from the precursor by itself grows at this compound face's rates, though it would soon cover the face, so such growth may be false. The precursor's carbon has no sink in the model's main runs, so any that stays shuts the face, and limits the growth by assumption. A lack of deposition by the precursor alone, or a window's upper end, is therefore no sign that it's stable. In the other limit, if its carbon can also become graphite with no barrier, which may be too easy, the precursor alone first goes on depositing at 575 °C in rev-vdW-DF2. Only bare C atoms and chains become graphite, so any other fragments can jam the face, and delay that by over 100 K.", "rev-vdW-DF2": 0.0, "r²SCAN+rVV10": 0.0, "optB88-vdW": 0.0, "RPBE": 0.0}, {"member": "NiAl(110)", "note": "Any metal from the precursor by itself grows at this compound face's rates, though it would soon cover the face, so such growth may be false. The precursor's carbon has no sink in the model's main runs, so any that stays shuts the face, and limits the growth by assumption. A lack of deposition by the precursor alone, or a window's upper end, is therefore no sign that it's stable. In the other limit, if its carbon can also become graphite with no barrier, which may be too easy, the precursor alone first goes on depositing at 150 °C in rev-vdW-DF2. Only bare C atoms and chains become graphite, so any other fragments can jam the face, and delay that by over 100 K. In rev-vdW-DF2 at 400 °C a dose converts or removes nearly all of the main solid in the one layer within reach, so with a deeper reach it might go on.", "rev-vdW-DF2": 0.0, "r²SCAN+rVV10": 0.0, "optB88-vdW": 0.0, "RPBE": 0.0}, {"member": "Ni₂Al₃(10-11)", "note": "Any metal from the precursor by itself grows at this compound face's rates, though it would soon cover the face, so such growth may be false. As the precursor lands, a ligand already lets go of much of its hold on the metal, so its binding includes that, and its first barriers aren't those of the whole molecule. Whether a search finds such a form is partly chance, and can make similar precursors' binding differ by over 2 eV. The precursor's carbon has no sink in the model's main runs, so any that stays shuts the face, and limits the growth by assumption. A lack of deposition by the precursor alone, or a window's upper end, is therefore no sign that it's stable. In the other limit, if its carbon can also become graphite with no barrier, which may be too easy, the precursor alone first goes on depositing at 375 °C in rev-vdW-DF2. Only bare C atoms and chains become graphite, so any other fragments can jam the face, and delay that by over 100 K. In rev-vdW-DF2 at 325 to 375 °C a dose converts or removes nearly all of the main solid in the one layer within reach, so with a deeper reach it might go on.", "rev-vdW-DF2": 0.0, "r²SCAN+rVV10": 0.0, "optB88-vdW": 0.0, "RPBE": 0.0}], "agreement": {"margin": 25.0, "all methods but RPBE": {"on_each_member's_sign": {"agree": 0, "disagree": 0, "too_close_to_tell": 3}, "on_each_pair's_order": {"agree": 0, "disagree": 0, "too_close_to_tell": 3}}, "all methods": {"on_each_member's_sign": {"agree": 0, "disagree": 0, "too_close_to_tell": 3}, "on_each_pair's_order": {"agree": 0, "disagree": 0, "too_close_to_tell": 3}}, "r²SCAN+rVV10 against rev-vdW-DF2": {"on_each_member's_sign": {"agree": 0, "disagree": 0, "too_close_to_tell": 3}, "on_each_pair's_order": {"agree": 0, "disagree": 0, "too_close_to_tell": 3}, "mean_difference": 0.0, "mean_absolute_difference_as_percent_of_the_mean_size": null, "mean_absolute_difference_in_changes_between_members_as_percent_of_their_mean_size": null}, "optB88-vdW against rev-vdW-DF2": {"on_each_member's_sign": {"agree": 0, "disagree": 0, "too_close_to_tell": 3}, "on_each_pair's_order": {"agree": 0, "disagree": 0, "too_close_to_tell": 3}, "mean_difference": 0.0, "mean_absolute_difference_as_percent_of_the_mean_size": null, "mean_absolute_difference_in_changes_between_members_as_percent_of_their_mean_size": null}, "RPBE against rev-vdW-DF2": {"on_each_member's_sign": {"agree": 0, "disagree": 0, "too_close_to_tell": 3}, "on_each_pair's_order": {"agree": 0, "disagree": 0, "too_close_to_tell": 3}, "mean_difference": 0.0, "mean_absolute_difference_as_percent_of_the_mean_size": null, "mean_absolute_difference_in_changes_between_members_as_percent_of_their_mean_size": null}}}]}